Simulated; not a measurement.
{"material": "Fm-3m HoAs(100) on Cmce P(010)", "family": "metals on semiconductors and insulators", "design": {"substrate": "P", "film": "HoAs", "fit": 1}, "method": "One abrupt interface between two stoichiometric slabs in vacuum, at 0 K, with the film strained to the substrate. Indices are on the axes of each space group's standard setting. Each crystal was relaxed beforehand in r²SCAN+rVV10 in VASP. The learned potential PET-MAD ranked its faces and endings, and with D3 chose the arrangement, and but for magnetic metals and some other magnets set the film's thinning and inner displacements and each slab's far face, which DFT holds as they are. r²SCAN+rVV10 in our DFT code (PAW, 480 eV, dipole correction) relaxed up to 6 Å on each side of the interface, and the same atoms of each slab alone, for up to three pairs of endings. The values are those of the pair with the highest work of separation less the cost of its two cuts, which is the potential's less what the bare slabs gain in DFT. Band edges are those of the unstrained bulk crystals in HSE06, plus any spin–orbit shift from r²SCAN in VASP, lined up by the atoms' potentials in each slab's middle, and followed to the interface along any field there.", "check_against_measurements": {"summary": "The barriers were compared with published measurements on 249 pairs, whatever face was measured and with a pair's two barriers related by its measured gap, and were 0.45 eV off for electrons and 0.53 for holes (root mean square), with the largest misses on wide gaps. Their differences between two substrates under one metal beat predicting none, though for electrons only narrowly without the gaps of over 5 eV, but those between two metals on one substrate didn't: they were 0.44 eV off against 0.38, though 70% of those measured at 0.2 eV or more had the right sign. The works were compared with those of 62 pairs, mostly from liquid drops on ceramics or glass and then raised by 28% (the median by which the solid metals' calculated surface energies exceed their liquids' measured surface tensions), and were 0.76 J/m² too high on average, most of all on nitrides, SiC and diamond, and their differences were worse than predicting none (1.04 against 0.54 J/m²). The dipole is unchecked. Where two metals' barriers were calculated to differ by 0.65 eV or more, the measured difference was typically a third of that, so a ranking of metals is the calculation's, and may not hold in real contacts. The 25 electron barriers that were calculated at 0.6 eV or less, with 1.5 eV or more for holes, were 0.5 eV too low on average. About a fifth of the library was added after this comparison: most of its magnets, ordered alloys and semimetals, every crystal of over 24 atoms, and those with Pr, Nd or a noble gas. Eleven electron barriers with those metals, seven of them Cr's, were then 0.77 eV off, or 0.43 without Cr on BN, which was 2.2 eV too low. Three more were stopped unfinished.", "properties": {"electron barrier": {"bar": "missed, with an error in a change of substrate of 0.63 eV, against a bar of 0.40 and 1.31 for predicting no change", "least_change_taken_as_resolved": "0.65 eV"}, "hole barrier": {"bar": "missed, with an error in a change of substrate of 0.80 eV, against a bar of 0.40 and 1.71 for predicting no change", "least_change_taken_as_resolved": "0.8 eV"}}, "failed": {"a barrier's change between two metals on one substrate": "an error of 0.44 eV, against a bar of 0.40 and 0.38 for predicting no change", "work of separation": "an error in a change of 1.04 J/m², against a bar of 0.45 and 0.54 for predicting no change"}}, "known_limit": "Against measurements of liquid metals on crystals with a gap, this method's works of separation did worse than predicting no change. They are those of ideal, clean faces, and can be many times the measured ones, above all on diamond, SiC and nitrides. Where our DFT code holds a lanthanide's 4f shell in the core, it uses pslibrary's PAW files with an added f projector. That projector was set by agreement with VASP, so a repeat in VASP isn't wholly independent. Our DFT code often warns that a k-mesh, which is shifted off Γ, lacks the crystal's symmetry. For 107 bulk crystals with that warning, the HSE06 gaps were within 0.1 eV of VASP's. Its effect on the slabs is untested.", "warnings": ["The 4f electrons of Ho are held in the core, as for a trivalent atom, by pslibrary's PAW files with an added f projector that was set by agreement with VASP.", "Nothing tests how far the two crystals would react in time, or whether this interface could be grown. Other faces, endings or oxygen contents can give very different values."], "caution": "Some of these results are doubtful; see the notes after them.", "substrate": {"formula": "P", "space_group": "Cmce", "lattice_lengths_A": [3.287, 10.659, 4.484], "face": "(010)", "cells_in_the_ending": 1, "outer_planes_before_relaxing": "P₂, P₂ at 2.1 Å", "hse06_gap_eV": 0.39, "r2scan_rvv10_gap_without_spin_orbit_coupling_eV": 0.01, "spin_orbit_coupling_included": false, "bare_ionisation_energy_eV": 4.66, "bare_electron_affinity_eV": 4.27}, "film": {"formula": "HoAs", "space_group": "Fm-3m", "lattice_lengths_A": [5.763, 5.763, 5.763], "face": "(100)", "cells_in_the_ending": 1, "outer_planes_before_relaxing": "HoAs, HoAs at 2.9 Å", "on_the_relaxed_bare_face": "each element's outermost atom lies at a depth of 0.0 Å for As and 0.2 Å for Ho", "note": "The lattice lengths are the unstrained crystal's, and the bare levels the strained film's.", "bare_work_function_eV": 3.99}, "fit": "8 cells of HoAs(100) on 9 of P(010), with [011] along [201], in 132.6 Å² and 244 atoms; the film is strained by +2.9% and −2.9% in the plane and +0.3% along its normal", "values": {"electron_barrier_eV": 0.1, "hole_barrier_eV": 0.29, "work_of_separation_J_per_m2": 0.55, "shortest_distance_across_A": 3.17, "interface_dipole_eV": -0.38}, "standard_errors": {"electron_barrier_eV": 0.2, "hole_barrier_eV": 0.2, "interface_dipole_eV": 0.2}, "definitions": {"electron_barrier_eV": "The substrate's conduction edge less the Fermi level.", "hole_barrier_eV": "The Fermi level less the substrate's valence edge.", "work_of_separation_J_per_m2": "The energy to part the interface into two relaxed slabs, with the film still strained.", "shortest_distance_across_A": "The shortest distance between an atom of the substrate and one of the film.", "interface_dipole_eV": "How far joining raises the film's levels against the substrate's, from where a common vacuum level puts them.", "standard_errors": "Rough allowances for tied endings, a field in a slab, charge in r²SCAN's bands or a semimetal's gap on the k-mesh. They aren't statistical, and leave out the method's own error."}, "search": ["the learned potential PET-MAD, with D3's dispersion, relaxed 32 placings, and has a work of separation of 0.66 J/m² for this one", "P ends, before relaxing and in one cell of its face, in P₂, P₂ at 2.1 Å", "HoAs ends, before relaxing and in one cell of its face, in HoAs, HoAs at 2.9 Å", "the potential has no spin, and was given Y in place of Ho"], "other_endings": [], "bonding": "shortest distance across 3.17 Å (Ho–P, the film's atom first); contacts within 1.17 times their covalent radii and 0.7 Å of both atoms' shortest: Ho–P 6.0 per nm² at 3.17–3.42 Å", "structure": {"cell_A": [[-6.574, 4.484, 0.0], [-9.861, -13.451, 0.0], [0.0, 0.0, 50.4]], "symbols": "P P P P P P P P P P P P P P P P P P P P P P P P P P P P P P P P P P P P P P P P P P P P P P P P P P P P P P P P P P P P P P P P P P P P P P P P P P P P P P P P P P P P P P P P P P P P P P P P P P P P P P P P P P P P P P P P P P P P P P P P P P P P P P P P P P P P P P P P P P P P P P P P P P P P P P P P P P P P P P P P P P P P P P P P P P P P P P P P P P P P Ho As Ho As Ho As Ho As Ho As Ho As Ho As Ho As Ho As Ho As Ho As Ho As Ho As Ho As Ho As Ho As Ho As Ho As Ho As Ho As Ho As Ho As Ho As Ho As Ho As Ho As Ho As Ho As Ho As Ho As Ho As Ho As", "substrate_atoms": 180, "positions_from_the_learned_potential_A": [[-11.51, -7.07, 7.55], [-13.16, -8.53, 7.55], [-11.51, -6.29, 9.64], [-13.16, -4.83, 9.64], [-13.15, -7.11, 12.86], [-11.5, -8.58, 12.86], [-13.15, -6.34, 14.97], [-11.5, -4.87, 14.97], [-11.5, -7.11, 18.19], [-13.15, -8.58, 18.19], [-11.5, -6.34, 20.3], [-13.15, -4.87, 20.3], [-13.15, -7.11, 23.52], [-11.5, -8.58, 23.52], [-13.15, -6.34, 25.63], [-11.5, -4.87, 25.63], [-11.48, -7.12, 28.74], [-13.16, -8.57, 28.72], [-11.5, -6.38, 30.85], [-13.08, -4.83, 30.92], [-8.23, -7.07, 7.55], [-9.87, -8.53, 7.55], [-8.23, -6.29, 9.64], [-9.87, -4.83, 9.64], [-9.86, -7.11, 12.86], [-8.22, -8.58, 12.86], [-9.86, -6.34, 14.97], [-8.22, -4.87, 14.97], [-8.22, -7.11, 18.19], [-9.86, -8.58, 18.19], [-8.22, -6.34, 20.3], [-9.86, -4.87, 20.3], [-9.86, -7.11, 23.52], [-8.22, -8.58, 23.52], [-9.86, -6.34, 25.63], [-8.22, -4.87, 25.63], [-8.23, -7.12, 28.91], [-9.85, -8.6, 28.94], [-8.21, -6.25, 30.99], [-9.89, -4.83, 30.9], [-8.23, -2.59, 7.55], [-9.87, -4.05, 7.55], [-8.23, -1.81, 9.64], [-9.87, -0.35, 9.64], [-9.86, -2.63, 12.86], [-8.22, -4.1, 12.86], [-9.86, -1.85, 14.97], [-8.22, -0.39, 14.97], [-8.22, -2.63, 18.19], [-9.86, -4.1, 18.19], [-8.22, -1.85, 20.3], [-9.86, -0.39, 20.3], [-9.86, -2.63, 23.52], [-8.22, -4.1, 23.52], [-9.86, -1.85, 25.63], [-8.22, -0.39, 25.63], [-8.21, -2.64, 28.67], [-9.88, -4.09, 28.78], [-8.16, -1.94, 30.78], [-9.79, -0.47, 31.02], [-11.51, -2.59, 7.55], [-6.58, -8.53, 7.55], [-4.94, -6.29, 9.64], [-6.58, -4.83, 9.64], [-6.57, -7.11, 12.86], [-11.5, -4.1, 12.86], [-6.57, -6.34, 14.97], [-4.93, -4.87, 14.97], [-11.5, -2.63, 18.19], [-6.57, -8.58, 18.19], [-4.93, -6.34, 20.3], [-6.57, -4.87, 20.3], [-6.57, -7.11, 23.52], [-11.5, -4.1, 23.52], [-6.57, -6.34, 25.63], [-4.93, -4.87, 25.63], [-11.5, -2.59, 28.89], [-6.57, -8.55, 28.83], [-4.95, -6.33, 31.04], [-6.58, -4.78, 30.95], [-4.94, -2.59, 7.55], [-6.58, -4.05, 7.55], [-4.94, -1.81, 9.64], [-6.58, -0.35, 9.64], [-6.57, -2.63, 12.86], [-4.93, -4.1, 12.86], [-6.57, -1.85, 14.97], [-4.93, -0.39, 14.97], [-4.93, -2.63, 18.19], [-6.57, -4.1, 18.19], [-4.93, -1.85, 20.3], [-6.57, -0.39, 20.3], [-6.57, -2.63, 23.52], [-4.93, -4.1, 23.52], [-6.57, -1.85, 25.63], [-4.93, -0.39, 25.63], [-4.91, -2.63, 28.93], [-6.54, -4.1, 28.8], [-4.97, -1.78, 31.03], [-6.63, -0.35, 30.8], [-4.94, 1.89, 7.55], [-6.58, 0.44, 7.55], [-4.94, 2.67, 9.64], [-6.58, 4.14, 9.64], [-6.57, 1.85, 12.86], [-4.93, 0.39, 12.86], [-6.57, 2.63, 14.97], [-14.79, -9.35, 14.97], [-4.93, 1.85, 18.19], [-6.57, 0.39, 18.19], [-4.93, 2.63, 20.3], [-6.57, 4.1, 20.3], [-6.57, 1.85, 23.52], [-4.93, 0.39, 23.52], [-6.57, 2.63, 25.63], [-14.79, -9.35, 25.63], [-4.9, 1.84, 28.79], [-6.57, 0.39, 28.7], [-4.86, 2.59, 30.91], [-6.57, 3.98, 31.03], [-8.23, 1.89, 7.55], [-3.3, -4.05, 7.55], [-1.65, -1.81, 9.64], [-3.3, -0.35, 9.64], [-3.29, -2.63, 12.86], [-8.22, 0.39, 12.86], [-3.29, -1.85, 14.97], [-1.64, -0.39, 14.97], [-8.22, 1.85, 18.19], [-3.29, -4.1, 18.19], [-1.64, -1.85, 20.3], [-3.29, -0.39, 20.3], [-3.29, -2.63, 23.52], [-8.22, 0.39, 23.52], [-3.29, -1.85, 25.63], [-1.64, -0.39, 25.63], [-8.23, 1.85, 28.81], [-3.29, -4.11, 28.92], [-1.64, -1.96, 30.96], [-3.25, -0.38, 31.03], [-11.51, -11.56, 7.55], [-3.3, 0.44, 7.55], [-11.51, -10.78, 9.64], [-13.16, -9.31, 9.64], [-3.29, 1.85, 12.86], [-1.64, 0.39, 12.86], [-13.15, -10.82, 14.97], [-11.5, -9.35, 14.97], [-11.5, -11.6, 18.19], [-3.29, 0.39, 18.19], [-11.5, -10.82, 20.3], [-13.15, -9.35, 20.3], [-3.29, 1.85, 23.52], [-1.64, 0.39, 23.52], [-13.15, -10.82, 25.63], [-11.5, -9.35, 25.63], [-11.49, -11.63, 28.86], [-3.27, 0.35, 28.88], [-11.57, -10.85, 30.95], [-13.14, -9.3, 30.82], [-14.8, -7.07, 7.55], [-9.87, -13.01, 7.55], [-8.23, -10.78, 9.64], [-9.87, -9.31, 9.64], [-9.86, -11.6, 12.86], [-14.79, -8.58, 12.86], [-9.86, -10.82, 14.97], [-8.22, -9.35, 14.97], [-14.79, -7.11, 18.19], [-9.86, -13.06, 18.19], [-8.22, -10.82, 20.3], [-9.86, -9.35, 20.3], [-9.86, -11.6, 23.52], [-14.79, -8.58, 23.52], [-9.86, -10.82, 25.63], [-8.22, -9.35, 25.63], [-14.8, -7.1, 28.94], [-9.84, -13.07, 28.95], [-8.15, -10.78, 31.07], [-9.9, -9.4, 31.08], [-8.55, -2.67, 42.7], [-8.14, -5.47, 42.85], [-8.14, -5.48, 39.91], [-8.55, -2.67, 39.88], [-8.56, -2.66, 36.96], [-8.14, -5.47, 36.99], [-8.15, -5.49, 34.1], [-8.56, -2.67, 34.11], [-6.09, 0.69, 42.7], [-5.67, -2.11, 42.85], [-5.67, -2.11, 39.91], [-6.08, 0.69, 39.88], [-6.07, 0.69, 36.96], [-5.68, -2.11, 36.98], [-5.68, -2.12, 34.07], [-6.08, 0.7, 34.11], [-13.48, -9.4, 42.7], [-3.21, 1.25, 42.85], [-3.21, 1.25, 39.91], [-13.48, -9.4, 39.88], [-13.47, -9.41, 36.97], [-3.21, 1.25, 36.95], [-3.21, 1.25, 33.91], [-13.48, -9.4, 34.11], [-11.02, -6.03, 42.7], [-10.6, -8.84, 42.85], [-10.6, -8.84, 39.91], [-11.01, -6.03, 39.88], [-11.02, -6.02, 36.97], [-10.6, -8.83, 36.99], [-10.58, -8.81, 34.08], [-11.02, -6.02, 34.12], [-5.26, -4.91, 42.7], [-11.43, -3.23, 42.85], [-11.42, -3.23, 39.91], [-5.26, -4.91, 39.88], [-5.25, -4.92, 36.97], [-11.43, -3.23, 36.96], [-11.43, -3.23, 33.97], [-5.27, -4.91, 34.13], [-2.8, -1.55, 42.7], [-8.96, 0.13, 42.85], [-8.96, 0.13, 39.91], [-2.8, -1.55, 39.88], [-2.8, -1.54, 36.97], [-8.96, 0.14, 36.97], [-8.96, 0.15, 34.04], [-2.79, -1.54, 34.12], [-10.2, -11.64, 42.7], [-6.5, 3.49, 42.85], [-6.49, 3.49, 39.91], [-10.19, -11.64, 39.88], [-10.2, -11.63, 36.97], [-6.5, 3.5, 37.0], [-6.48, 3.52, 34.11], [-10.2, -11.62, 34.14], [-7.73, -8.28, 42.7], [-13.89, -6.59, 42.85], [-13.89, -6.6, 39.91], [-7.73, -8.28, 39.88], [-7.72, -8.28, 36.98], [-13.89, -6.6, 36.99], [-13.91, -6.62, 34.09], [-7.72, -8.29, 34.15]], "relaxed_positions_A": [[-11.51, -7.07, 7.55], [-13.16, -8.53, 7.55], [-11.51, -6.29, 9.64], [-13.16, -4.83, 9.64], [-13.15, -7.11, 12.86], [-11.5, -8.58, 12.86], [-13.15, -6.34, 14.97], [-11.5, -4.87, 14.97], [-11.5, -7.11, 18.19], [-13.15, -8.58, 18.19], [-11.5, -6.34, 20.3], [-13.15, -4.87, 20.3], [-13.15, -7.11, 23.52], [-11.5, -8.58, 23.52], [-13.15, -6.34, 25.63], [-11.5, -4.87, 25.63], [-11.48, -7.12, 28.78], [-13.16, -8.57, 28.76], [-11.52, -6.36, 30.91], [-13.1, -4.8, 30.95], [-8.23, -7.07, 7.55], [-9.87, -8.53, 7.55], [-8.23, -6.29, 9.64], [-9.87, -4.83, 9.64], [-9.86, -7.11, 12.86], [-8.22, -8.58, 12.86], [-9.86, -6.34, 14.97], [-8.22, -4.87, 14.97], [-8.22, -7.11, 18.19], [-9.86, -8.58, 18.19], [-8.22, -6.34, 20.3], [-9.86, -4.87, 20.3], [-9.86, -7.11, 23.52], [-8.22, -8.58, 23.52], [-9.86, -6.34, 25.63], [-8.22, -4.87, 25.63], [-8.24, -7.12, 28.88], [-9.86, -8.61, 28.94], [-8.24, -6.31, 31.0], [-9.88, -4.85, 30.95], [-8.23, -2.59, 7.55], [-9.87, -4.05, 7.55], [-8.23, -1.81, 9.64], [-9.87, -0.35, 9.64], [-9.86, -2.63, 12.86], [-8.22, -4.1, 12.86], [-9.86, -1.85, 14.97], [-8.22, -0.39, 14.97], [-8.22, -2.63, 18.19], [-9.86, -4.1, 18.19], [-8.22, -1.85, 20.3], [-9.86, -0.39, 20.3], [-9.86, -2.63, 23.52], [-8.22, -4.1, 23.52], [-9.86, -1.85, 25.63], [-8.22, -0.39, 25.63], [-8.21, -2.65, 28.74], [-9.89, -4.09, 28.82], [-8.17, -1.93, 30.88], [-9.79, -0.45, 31.07], [-11.51, -2.59, 7.55], [-6.58, -8.53, 7.55], [-4.94, -6.29, 9.64], [-6.58, -4.83, 9.64], [-6.57, -7.11, 12.86], [-11.5, -4.1, 12.86], [-6.57, -6.34, 14.97], [-4.93, -4.87, 14.97], [-11.5, -2.63, 18.19], [-6.57, -8.58, 18.19], [-4.93, -6.34, 20.3], [-6.57, -4.87, 20.3], [-6.57, -7.11, 23.52], [-11.5, -4.1, 23.52], [-6.57, -6.34, 25.63], [-4.93, -4.87, 25.63], [-11.5, -2.57, 28.91], [-6.56, -8.54, 28.83], [-4.95, -6.34, 31.08], [-6.61, -4.82, 31.01], [-4.94, -2.59, 7.55], [-6.58, -4.05, 7.55], [-4.94, -1.81, 9.64], [-6.58, -0.35, 9.64], [-6.57, -2.63, 12.86], [-4.93, -4.1, 12.86], [-6.57, -1.85, 14.97], [-4.93, -0.39, 14.97], [-4.93, -2.63, 18.19], [-6.57, -4.1, 18.19], [-4.93, -1.85, 20.3], [-6.57, -0.39, 20.3], [-6.57, -2.63, 23.52], [-4.93, -4.1, 23.52], [-6.57, -1.85, 25.63], [-4.93, -0.39, 25.63], [-4.92, -2.64, 28.96], [-6.56, -4.12, 28.85], [-4.98, -1.8, 31.07], [-6.62, -0.34, 30.9], [-4.94, 1.89, 7.55], [-6.58, 0.44, 7.55], [-4.94, 2.67, 9.64], [-6.58, 4.14, 9.64], [-6.57, 1.85, 12.86], [-4.93, 0.39, 12.86], [-6.57, 2.63, 14.97], [-14.79, -9.35, 14.97], [-4.93, 1.85, 18.19], [-6.57, 0.39, 18.19], [-4.93, 2.63, 20.3], [-6.57, 4.1, 20.3], [-6.57, 1.85, 23.52], [-4.93, 0.39, 23.52], [-6.57, 2.63, 25.63], [-14.79, -9.35, 25.63], [-4.9, 1.84, 28.82], [-6.57, 0.4, 28.76], [-4.88, 2.6, 30.95], [-6.56, 4.03, 31.03], [-8.23, 1.89, 7.55], [-3.3, -4.05, 7.55], [-1.65, -1.81, 9.64], [-3.3, -0.35, 9.64], [-3.29, -2.63, 12.86], [-8.22, 0.39, 12.86], [-3.29, -1.85, 14.97], [-1.64, -0.39, 14.97], [-8.22, 1.85, 18.19], [-3.29, -4.1, 18.19], [-1.64, -1.85, 20.3], [-3.29, -0.39, 20.3], [-3.29, -2.63, 23.52], [-8.22, 0.39, 23.52], [-3.29, -1.85, 25.63], [-1.64, -0.39, 25.63], [-8.23, 1.87, 28.84], [-3.29, -4.11, 28.95], [-1.63, -1.93, 31.0], [-3.26, -0.38, 31.05], [-11.51, -11.56, 7.55], [-3.3, 0.44, 7.55], [-11.51, -10.78, 9.64], [-13.16, -9.31, 9.64], [-3.29, 1.85, 12.86], [-1.64, 0.39, 12.86], [-13.15, -10.82, 14.97], [-11.5, -9.35, 14.97], [-11.5, -11.6, 18.19], [-3.29, 0.39, 18.19], [-11.5, -10.82, 20.3], [-13.15, -9.35, 20.3], [-3.29, 1.85, 23.52], [-1.64, 0.39, 23.52], [-13.15, -10.82, 25.63], [-11.5, -9.35, 25.63], [-11.5, -11.63, 28.86], [-3.28, 0.33, 28.89], [-11.56, -10.87, 30.98], [-13.14, -9.32, 30.89], [-14.8, -7.07, 7.55], [-9.87, -13.01, 7.55], [-8.23, -10.78, 9.64], [-9.87, -9.31, 9.64], [-9.86, -11.6, 12.86], [-14.79, -8.58, 12.86], [-9.86, -10.82, 14.97], [-8.22, -9.35, 14.97], [-14.79, -7.11, 18.19], [-9.86, -13.06, 18.19], [-8.22, -10.82, 20.3], [-9.86, -9.35, 20.3], [-9.86, -11.6, 23.52], [-14.79, -8.58, 23.52], [-9.86, -10.82, 25.63], [-8.22, -9.35, 25.63], [-14.79, -7.09, 28.93], [-9.84, -13.06, 28.92], [-8.16, -10.78, 31.08], [-9.9, -9.39, 31.1], [-8.55, -2.67, 42.66], [-8.14, -5.47, 42.81], [-8.13, -5.48, 39.87], [-8.55, -2.67, 39.84], [-8.55, -2.67, 36.97], [-8.14, -5.47, 36.98], [-8.14, -5.49, 34.15], [-8.54, -2.67, 34.06], [-6.08, 0.69, 42.66], [-5.67, -2.11, 42.81], [-5.67, -2.11, 39.87], [-6.08, 0.69, 39.84], [-6.07, 0.69, 36.97], [-5.67, -2.11, 36.99], [-5.66, -2.11, 34.17], [-6.08, 0.69, 34.08], [-13.48, -9.4, 42.66], [-3.21, 1.25, 42.81], [-3.2, 1.25, 39.87], [-13.48, -9.4, 39.84], [-13.47, -9.41, 36.97], [-3.21, 1.25, 36.96], [-3.21, 1.24, 34.06], [-13.47, -9.4, 34.07], [-11.02, -6.03, 42.66], [-10.6, -8.84, 42.81], [-10.6, -8.84, 39.87], [-11.01, -6.03, 39.84], [-11.01, -6.03, 36.97], [-10.6, -8.83, 37.0], [-10.58, -8.83, 34.17], [-11.01, -6.03, 34.09], [-5.26, -4.91, 42.66], [-11.42, -3.23, 42.81], [-11.42, -3.23, 39.87], [-5.26, -4.91, 39.84], [-5.26, -4.92, 36.97], [-11.42, -3.23, 36.97], [-11.42, -3.22, 34.09], [-5.26, -4.9, 34.11], [-2.8, -1.55, 42.66], [-8.96, 0.13, 42.81], [-8.96, 0.13, 39.87], [-2.79, -1.55, 39.84], [-2.8, -1.55, 36.97], [-8.96, 0.13, 36.99], [-8.97, 0.13, 34.15], [-2.79, -1.56, 34.11], [-10.19, -11.64, 42.66], [-6.49, 3.49, 42.81], [-6.49, 3.49, 39.87], [-10.19, -11.64, 39.84], [-10.2, -11.64, 36.97], [-6.49, 3.49, 36.99], [-6.48, 3.5, 34.16], [-10.19, -11.63, 34.11], [-7.73, -8.28, 42.66], [-13.89, -6.59, 42.81], [-13.89, -6.6, 39.87], [-7.72, -8.28, 39.84], [-7.72, -8.28, 36.97], [-13.89, -6.6, 37.0], [-13.91, -6.6, 34.18], [-7.72, -8.29, 34.11]], "largest_force_eV_per_A": 0.07}, "notes_on_the_results": {"warnings": ["r²SCAN all but closes P's gap, so its edges are less sure.", "The Fermi level has reached r²SCAN's own conduction band, whose carriers hold it back, so the barriers are less sure. The edges are read just behind the relaxed atoms.", "HoAs has few states at its Fermi level, which its faces, strain or doping can therefore move, and it's calculated without spin–orbit coupling."]}, "run_times": ["structure search with the learned potential PET-MAD and D3 (244 atoms): 509 s on 16 vCPUs (AMD EPYC).", "r²SCAN+rVV10 potentials and edges of a bulk crystal in our DFT code (4 atoms): 6 s on 16 vCPUs (AMD EPYC).", "HSE06 band edges of a bulk crystal in our DFT code (4 atoms): 7 s on 16 vCPUs (AMD EPYC).", "r²SCAN+rVV10 relaxation of a slab in our DFT code, 3 runs (64 to 244 atoms): 33 to 655 s each on 16 vCPUs (AMD EPYC).", "r²SCAN+rVV10 single point of a slab in our DFT code, 2 runs (180 to 244 atoms): 168 to 809 s each on 60 vCPUs (AMD EPYC).", "r²SCAN+rVV10 single point of a slab in our DFT code (64 atoms): 65 s on 16 vCPUs (AMD EPYC)."]}